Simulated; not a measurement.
{"formula": "CrPSe3", "space_group": "Pnma", "property": "orbital make-up of the electronic states", "method": {"name": "r²SCAN+rVV10, with Löwdin's projections of the states", "program": "our DFT code", "known_error": "In our tests on 61 crystals, our DFT code and VASP agreed within 0.05 eV on a centre and 1 point on a share nine times in ten, but another choice of orbitals often changes a share by 10 to 60% of itself, and typically moves a centre by 0.1 eV, or by 0.3 for an early metal's d and 0.7 for a metal's p."}, "notes": ["Our DFT code projects the states on free atoms' orbitals, made orthogonal by Löwdin's method, and our own script averages over energy, so counts and shares are approximate.", "A shell's centre is the mean energy of the middle 80% of its filled states, over all its element's atoms, and its marks are the means around their 10% and 90% points. Its count includes its share of the bonds, so a formally empty shell has one too.", "Energies are from the valence-band top, and states are counted down to −17 eV. A shell may have gaps between its marks, so its centre is a mean and needn't be a level. Weight in a distant band can pull a mark far out, and the centre too.", "The shares of the highest filled and the lowest empty state are means over any states that are degenerate with them. Those within 0.3 eV can differ, since a flatter band nearby can outweigh that state.", "The rest of the states lies in shells that aren't named, such as most elements' outer s, or in no orbital, as between the atoms. Most metals' empty p shells aren't projected on, so their neighbours' counts and shares take in part of that weight.", "These states are calculated without spin–orbit coupling, which would split Se 4p.", "The remaining notes are on the crystal's structure and ground state.", "r²SCAN+rVV10 can choose the wrong magnetic order, or give one to a crystal that really has none."], "caution": "The crystal's structure or ground state is in some doubt; see the notes after the results.", "values": {"filled_shells": {"Cr 3d": {"electrons_per_atom": 4.8, "centre_eV": -2.15, "lower_mark_eV": -4.8, "upper_mark_eV": -0.8}, "P 3p": {"electrons_per_atom": 2.9, "centre_eV": null, "lower_mark_eV": null, "upper_mark_eV": -1.8}, "Se 4p": {"electrons_per_atom": 4.4, "centre_eV": -3.24, "lower_mark_eV": -6.2, "upper_mark_eV": -1.0}}, "shares_within_0.3_eV_of_the_valence_band_top_percent": {"Se 4p": 71, "Cr 3d": 22, "P 3p": 2, "the rest": 5}, "shares_within_0.3_eV_of_the_conduction_band_bottom_percent": {"P 3p": 36, "Se 4p": 36, "Cr 3d": 4, "the rest": 23}, "shares_of_the_highest_filled_state_percent": {"Se 4p": 85, "Cr 3d": 13, "the rest": 2}, "shares_of_the_lowest_empty_state_percent": {"Se 4p": 46, "P 3p": 27, "Cr 3d": 4, "the rest": 23}, "other_spins_edge_below_the_valence_band_top_eV": 0.21, "other_spins_edge_above_the_conduction_band_bottom_eV": 0.04, "top_and_bottom_have_opposite_spins": false}, "structure": {"cell": {"a": 9.393, "b": 3.582, "c": 13.28}, "sites": [["Cr", "4c", 0.1508, 0.25, 0.0432], ["P", "4c", 0.0636, 0.25, 0.6407], ["Se", "4c", 0.0039, 0.25, 0.8879], ["Se", "4c", 0.1696, 0.25, 0.4839], ["Se", "4c", 0.2941, 0.25, 0.2067]], "relaxed_in": "r²SCAN+rVV10", "starting_structure": "a guess, made by putting other elements into another crystal's structure, and relaxing or resizing it with learned potentials"}, "ground_state": {"method": "r²SCAN+rVV10", "program": "our DFT code", "energy_above_hull_meV_per_atom": 58, "magnetic_order": "ferromagnetic"}, "notes_on_the_results": {"notes": ["Part of P 3p lies far down, among the s bands, which pull its lower mark down to −11.6 eV, and can pull its centre too, which comes out at −4.85 eV, so neither is given as a value.", "The remaining notes are on the crystal's structure and ground state.", "Calculated moments can open a gap as narrow as this crystal's in one that is really a metal, as r²SCAN's do in TaSe₂, though a real gap may also be wider."]}, "run_times": {"this_property": ["Our DFT code, r²SCAN+rVV10 single point with density of states (20 atoms, 72 k-points, 480-point k-mesh for the density of states, spin-polarised): 3.7 min on 16 vCPUs (Intel Xeon)."]}}